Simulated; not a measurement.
{"series": "H at the Σ3 (111)[1-10] symmetric tilt boundary of bcc metals", "what_changes": "the host", "about": "These values are gathered from the members' own records, and the series may have further members that aren't given here. A pair of members is compared in the methods that have both. The methods disagree on it if two put it in opposite orders, each by more than any stated margin, and it's otherwise too close to tell if one is within that margin. Signs are counted likewise. A percentage is null where the mean size is within the margin. Agreement between methods doesn't show that they're right.", "quantities": [{"quantity": "segregation energy, in eV: the guest's lowest form at the boundary less its lowest in the bulk, so negative where it's bound", "methods_and_checks": ["r²SCAN relaxations, from a learned potential's search, with the other methods as single points on those structures, scaled to their own lattices. They're at 0 K, with one guest in a small periodic cell. In our tests on 14 cases in metals, twice the area moved the lowest segregation energy by 0.04 eV on average (6% of the mean size, and at most 0.20 eV), and the change in the work of separation by 0.05 eV on average (5% of the mean size, and at most 0.39 eV). Harder searches on other potentials found a form over 0.05 eV lower, in the bulk or at the boundary, in none of 40 random cases, and on the faces in 1 of 40. This sort missed its lab check, of segregation energies in metals. Differences between guests' enthalpies in one metal were off by 0.43 eV, or 139% of their measured size. The median of three of our higher-energy boundaries stood for a polycrystal. Ours is the lowest site's energy at 0 K, while a measurement is made hot, and averages over many sites."], "members": [{"member": "Mo", "r²SCAN": -0.94, "PBEsol": -0.98, "RPBE": -0.88}, {"member": "Ta", "r²SCAN": -0.06, "PBEsol": -0.11, "RPBE": -0.06}, {"member": "W", "r²SCAN": -1.18, "PBEsol": -1.21, "RPBE": -1.11}], "agreement": {"margin": 0.05, "all methods": {"on_each_member's_sign": {"agree": 3, "disagree": 0}, "on_each_pair's_order": {"agree": 3, "disagree": 0}}, "PBEsol against r²SCAN": {"on_each_member's_sign": {"agree": 3, "disagree": 0}, "on_each_pair's_order": {"agree": 3, "disagree": 0}, "mean_difference": -0.04, "mean_absolute_difference_as_percent_of_the_mean_size": 5.5, "mean_absolute_difference_in_changes_between_members_as_percent_of_their_mean_size": 1.8}, "RPBE against r²SCAN": {"on_each_member's_sign": {"agree": 3, "disagree": 0}, "on_each_pair's_order": {"agree": 3, "disagree": 0}, "mean_difference": 0.0433, "mean_absolute_difference_as_percent_of_the_mean_size": 6.0, "mean_absolute_difference_in_changes_between_members_as_percent_of_their_mean_size": 6.2}}}, {"quantity": "change in the ideal work of separation, in eV for each guest, when the boundary is parted into two free faces, with the guest in its lowest form on or just under either face", "methods_and_checks": ["r²SCAN relaxations, from a learned potential's search, with the other methods as single points on those structures, scaled to their own lattices. They're at 0 K, with one guest in a small periodic cell. In our tests on 14 cases in metals, twice the area moved the lowest segregation energy by 0.04 eV on average (6% of the mean size, and at most 0.20 eV), and the change in the work of separation by 0.05 eV on average (5% of the mean size, and at most 0.39 eV). Harder searches on other potentials found a form over 0.05 eV lower, in the bulk or at the boundary, in none of 40 random cases, and on the faces in 1 of 40. This sort passed its lab check, of the sign of a guest's effect on cohesion in metals. Most of those measurements are loose, and the size of the change is unchecked."], "members": [{"member": "Mo", "r²SCAN": -0.31, "PBEsol": -0.15, "RPBE": -0.31}, {"member": "Ta", "note": "In r²SCAN, on the faces, the cell without the guest is magnetic, which may be an artefact.", "r²SCAN": -0.43, "PBEsol": -0.38, "RPBE": -0.42}, {"member": "W", "r²SCAN": -0.51, "PBEsol": -0.33, "RPBE": -0.49}], "agreement": {"margin": 0.05, "all methods": {"on_each_member's_sign": {"agree": 3, "disagree": 0}, "on_each_pair's_order": {"agree": 2, "disagree": 0, "too_close_to_tell": 1}}, "PBEsol against r²SCAN": {"on_each_member's_sign": {"agree": 3, "disagree": 0}, "on_each_pair's_order": {"agree": 2, "disagree": 0, "too_close_to_tell": 1}, "mean_difference": 0.13, "mean_absolute_difference_as_percent_of_the_mean_size": 31.2, "mean_absolute_difference_in_changes_between_members_as_percent_of_their_mean_size": 65.0}, "RPBE against r²SCAN": {"on_each_member's_sign": {"agree": 3, "disagree": 0}, "on_each_pair's_order": {"agree": 3, "disagree": 0}, "mean_difference": 0.01, "mean_absolute_difference_as_percent_of_the_mean_size": 2.4, "mean_absolute_difference_in_changes_between_members_as_percent_of_their_mean_size": 10.0}}}]}